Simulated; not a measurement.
{"material": "Fd-3m HfMo₂(100) on Fdd2 TiP₂S₆(100)", "family": "metals on semiconductors and insulators", "design": {"substrate": "TiP2S6", "film": "HfMo2", "fit": 1}, "method": "One abrupt interface between two stoichiometric slabs in vacuum, at 0 K, with the film strained to the substrate. Indices are on the axes of each space group's standard setting. Each crystal was relaxed beforehand in r²SCAN+rVV10 in VASP. The learned potential PET-MAD ranked its faces and endings, and with D3 chose the arrangement, and but for magnetic metals and some other magnets set the film's thinning and inner displacements and each slab's far face, which DFT holds as they are. r²SCAN+rVV10 in our DFT code (PAW, 480 eV, dipole correction) relaxed up to 6 Å on each side of the interface, and the same atoms of each slab alone, for up to three pairs of endings. The values are those of the pair with the highest work of separation less the cost of its two cuts, which is the potential's less what the bare slabs gain in DFT. Band edges are those of the unstrained bulk crystals in HSE06, plus any spin–orbit shift from r²SCAN in VASP, lined up by the atoms' potentials in each slab's middle, and followed to the interface along any field there.", "check_against_measurements": {"summary": "The barriers were compared with published measurements on 249 pairs, whatever face was measured and with a pair's two barriers related by its measured gap, and were 0.45 eV off for electrons and 0.53 for holes (root mean square), with the largest misses on wide gaps. Their differences between two substrates under one metal beat predicting none, though for electrons only narrowly without the gaps of over 5 eV, but those between two metals on one substrate didn't: they were 0.44 eV off against 0.38, though 70% of those measured at 0.2 eV or more had the right sign. The works were compared with those of 62 pairs, mostly from liquid drops on ceramics or glass and then raised by 28% (the median by which the solid metals' calculated surface energies exceed their liquids' measured surface tensions), and were 0.76 J/m² too high on average, most of all on nitrides, SiC and diamond, and their differences were worse than predicting none (1.04 against 0.54 J/m²). The dipole is unchecked. Where two metals' barriers were calculated to differ by 0.65 eV or more, the measured difference was typically a third of that, so a ranking of metals is the calculation's, and may not hold in real contacts. The 25 electron barriers that were calculated at 0.6 eV or less, with 1.5 eV or more for holes, were 0.5 eV too low on average. About a fifth of the library was added after this comparison: most of its magnets, ordered alloys and semimetals, every crystal of over 24 atoms, and those with Pr, Nd or a noble gas. Eleven electron barriers with those metals, seven of them Cr's, were then 0.77 eV off, or 0.43 without Cr on BN, which was 2.2 eV too low. Three more were stopped unfinished.", "properties": {"electron barrier": {"bar": "missed, with an error in a change of substrate of 0.63 eV, against a bar of 0.40 and 1.31 for predicting no change", "least_change_taken_as_resolved": "0.65 eV"}, "hole barrier": {"bar": "missed, with an error in a change of substrate of 0.80 eV, against a bar of 0.40 and 1.71 for predicting no change", "least_change_taken_as_resolved": "0.8 eV"}}, "failed": {"a barrier's change between two metals on one substrate": "an error of 0.44 eV, against a bar of 0.40 and 0.38 for predicting no change", "work of separation": "an error in a change of 1.04 J/m², against a bar of 0.45 and 0.54 for predicting no change"}}, "known_limit": "Against measurements of liquid metals on crystals with a gap, this method's works of separation did worse than predicting no change. They are those of ideal, clean faces, and can be many times the measured ones, above all on diamond, SiC and nitrides. Our DFT code often warns that a k-mesh, which is shifted off Γ, lacks the crystal's symmetry. For 107 bulk crystals with that warning, the HSE06 gaps were within 0.1 eV of VASP's. Its effect on the slabs is untested.", "warnings": ["Nothing tests how far the two crystals would react in time, or whether this interface could be grown. Other faces, endings or oxygen contents can give very different values."], "caution": "Some of these results are doubtful; see the notes after them.", "substrate": {"formula": "TiP2S6", "space_group": "Fdd2", "lattice_lengths_A": [7.633, 11.07, 21.064], "face": "(100)", "cells_in_the_ending": 1, "outer_planes_before_relaxing": "S₂, P at 1.2 Å, TiS₄ at 2.0 Å, P₂ at 3.0 Å (the cut goes through a plane of TiS₆, and leaves it partly filled, with S₂)", "on_the_relaxed_bare_face": "each element's outermost atom lies at a depth of 0.0 Å for S, 1.1 Å for P and 2.2 Å for Ti", "hse06_gap_eV": 2.33, "r2scan_rvv10_gap_without_spin_orbit_coupling_eV": 1.57, "spin_orbit_coupling_included": false, "bare_ionisation_energy_eV": 7.03, "bare_electron_affinity_eV": 4.71}, "film": {"formula": "HfMo2", "space_group": "Fd-3m", "lattice_lengths_A": [7.535, 7.535, 7.535], "face": "(100)", "cells_in_the_ending": 1, "outer_planes_before_relaxing": "Hf, Mo₂ at 0.9 Å, Hf at 1.9 Å, Mo₂ at 2.8 Å", "on_the_relaxed_bare_face": "each element's outermost atom lies at a depth of 0.0 Å for Hf and 0.8 Å for Mo", "note": "The lattice lengths are the unstrained crystal's, and the bare levels the strained film's.", "bare_work_function_eV": 3.66}, "fit": "4 cells of HfMo₂(100) on 1 of TiP₂S₆(100), with [01-1] along [010], in 116.6 Å² and 174 atoms; the film is strained by +3.9% and −1.2% in the plane and −1.4% along its normal", "values": {"electron_barrier_eV": 0.66, "hole_barrier_eV": 1.67, "work_of_separation_J_per_m2": 3.96, "shortest_distance_across_A": 2.32, "interface_dipole_eV": -1.71}, "standard_errors": {}, "definitions": {"electron_barrier_eV": "The substrate's conduction edge less the Fermi level.", "hole_barrier_eV": "The Fermi level less the substrate's valence edge.", "work_of_separation_J_per_m2": "The energy to part the interface into two relaxed slabs, with the film still strained.", "shortest_distance_across_A": "The shortest distance between an atom of the substrate and one of the film.", "interface_dipole_eV": "How far joining raises the film's levels against the substrate's, from where a common vacuum level puts them."}, "search": ["the learned potential PET-MAD, with D3's dispersion, relaxed 32 placings of 3 pairs of endings, and has a work of separation of 4.01 J/m² for this one", "TiP₂S₆ ends, before relaxing and in one cell of its face, in S₂, P at 1.2 Å, TiS₄ at 2.0 Å, P₂ at 3.0 Å (the cut goes through a plane of TiS₆, and leaves it partly filled, with S₂)", "HfMo₂ ends, before relaxing and in one cell of its face, in Hf, Mo₂ at 0.9 Å, Hf at 1.9 Å, Mo₂ at 2.8 Å"], "other_endings": ["in the same DFT with HfMo₂ ending in Mo, Hf at 0.9 Å, Mo₂ at 1.9 Å, Hf at 2.8 Å (the cut goes through a plane of Mo₂, and leaves it partly filled, with Mo), which ranks 0.73 J/m² behind: electron barrier 0.49 eV, hole barrier 1.83 eV, dipole −1.64 eV and work of separation 3.52 J/m², with a bare work function of 3.56 eV for HfMo₂ and Mo–S nearest across (its joined cell's furthest atom, of S, moved 4.35 Å; less sure, for a rearranged joined cell, a rearranged bare slab and the start of a reaction or of mixing)", "in the same DFT with HfMo₂ ending in Mo₂, Hf at 0.9 Å, Mo₂ at 1.9 Å, Hf at 2.8 Å, which ranks 1.08 J/m² behind: electron barrier 0.72 eV, hole barrier 1.61 eV, dipole −1.69 eV and work of separation 2.86 J/m², with a bare work function of 3.74 eV for HfMo₂ and Mo–S nearest across (its joined cell's furthest atom, of P, moved 5.19 Å; less sure, for a rearranged joined cell, a rearranged bare slab and the start of a reaction or of mixing)"], "bonding": "shortest distance across 2.32 Å (Mo–S, the film's atom first); contacts within 1.17 times their covalent radii and 0.7 Å of both atoms' shortest: Mo–S 10.3 per nm² at 2.32–2.66 Å, Mo–P 5.1 per nm² at 2.36–2.52 Å, Hf–S 12.9 per nm² at 2.50–2.86 Å, Hf–P 6.9 per nm² at 2.50–3.03 Å, Mo–Ti 0.9 per nm² at 3.07 Å, Hf–Ti 1.7 per nm² at 3.15–3.20 Å", "structure": {"cell_A": [[11.07, 0.0, 0.0], [-5.535, 10.532, 0.0], [0.0, 0.0, 46.08]], "symbols": "S S P S S Ti S S P P S S S Ti S S S P P S S S Ti S S S P P S S S Ti S S S P P S S S Ti S S S P P S S S Ti S S S P P S S S Ti S S S P P S S S Ti S S S P P S S S Ti S S S P P S S Ti S S P S S Mo Mo Hf Mo Mo Hf Mo Mo Hf Mo Mo Hf Mo Mo Hf Mo Mo Hf Mo Mo Hf Mo Mo Hf Mo Mo Hf Mo Mo Hf Mo Mo Hf Mo Mo Hf Mo Mo Hf Mo Mo Hf Mo Mo Hf Mo Mo Hf Mo Mo Hf Mo Mo Hf Mo Mo Hf Mo Mo Hf Mo Mo Hf Mo Mo Hf Mo Mo Hf Mo Mo Hf Mo Mo Hf Mo Mo Hf Mo Mo Hf Mo Mo Hf", "substrate_atoms": 90, "positions_from_the_learned_potential_A": [[7.41, 0.26, 7.11], [8.14, 3.62, 7.39], [7.43, 1.81, 8.21], [5.14, 5.65, 8.64], [5.78, 2.41, 9.26], [7.09, 4.41, 9.27], [-0.29, 1.65, 9.13], [5.67, 8.95, 8.99], [8.92, 1.78, 9.9], [5.96, 7.12, 9.76], [8.62, 3.55, 10.9], [2.42, 0.29, 10.7], [-3.23, 6.52, 10.21], [11.05, 0.0, 10.88], [2.9, 7.03, 11.1], [8.65, 0.18, 11.09], [2.54, 3.62, 11.01], [4.83, 7.13, 11.67], [2.09, 1.85, 11.91], [5.47, 8.81, 12.61], [0.33, 5.54, 12.66], [0.23, 1.64, 12.68], [2.75, 5.27, 12.79], [5.33, 1.66, 12.91], [5.2, 5.48, 12.76], [0.22, 8.88, 12.94], [3.46, 1.86, 13.65], [0.7, 7.12, 13.85], [3.02, 3.61, 14.56], [7.96, 0.27, 14.58], [2.56, 6.91, 14.6], [5.54, 0.01, 14.7], [-2.56, 6.91, 14.8], [3.11, 0.27, 14.83], [8.05, 3.61, 14.84], [-0.7, 7.12, 15.55], [7.61, 1.86, 15.76], [-0.25, 8.88, 16.47], [5.88, 5.54, 16.49], [5.75, 1.64, 16.51], [-2.77, 5.27, 16.61], [-0.21, 1.64, 16.71], [-0.34, 5.54, 16.73], [5.79, 8.88, 16.75], [9.0, 1.86, 17.46], [6.23, 7.12, 17.67], [8.56, 3.61, 18.38], [2.43, 0.27, 18.4], [-2.98, 6.91, 18.42], [0.0, 0.01, 18.52], [2.98, 6.91, 18.62], [8.64, 0.27, 18.64], [2.51, 3.61, 18.66], [4.84, 7.12, 19.37], [2.07, 1.86, 19.58], [5.28, 8.88, 20.29], [0.34, 5.54, 20.3], [0.21, 1.64, 20.33], [2.77, 5.27, 20.43], [5.32, 1.64, 20.53], [5.19, 5.54, 20.55], [0.25, 8.88, 20.57], [3.46, 1.86, 21.28], [0.68, 7.11, 21.49], [2.99, 3.63, 22.17], [7.97, 0.15, 22.2], [2.53, 6.94, 22.25], [0.06, 10.5, 22.31], [-2.53, 6.14, 22.45], [3.16, 0.36, 22.55], [8.91, 3.04, 23.65], [-0.83, 6.95, 23.14], [8.16, 1.12, 24.03], [-0.88, 8.82, 23.88], [6.42, 6.95, 24.71], [6.08, 1.21, 24.43], [8.33, 5.21, 24.74], [0.88, 3.29, 26.12], [-0.23, 5.5, 24.49], [-5.11, 10.36, 24.68], [9.21, 1.66, 26.75], [-4.53, 8.79, 26.0], [6.73, 3.84, 26.01], [-2.11, 6.8, 26.69], [3.84, 10.01, 25.83], [3.05, 5.26, 24.85], [0.94, 8.79, 26.13], [3.78, 4.88, 26.7], [3.73, 7.69, 26.37], [3.74, 1.49, 26.66], [10.4, 0.63, 38.97], [2.6, 0.63, 38.96], [3.73, 8.53, 38.07], [-4.57, 9.83, 37.26], [0.96, 1.95, 37.26], [9.27, 0.63, 36.26], [-3.18, 8.53, 35.39], [5.12, 8.53, 35.39], [0.97, 0.63, 34.47], [9.27, 1.94, 33.54], [3.73, 9.84, 33.54], [6.5, 8.53, 32.61], [10.67, 0.63, 31.7], [2.36, 0.62, 31.68], [3.72, 8.54, 30.82], [-4.53, 9.91, 29.85], [0.98, 1.97, 29.86], [9.26, 0.59, 29.05], [-3.14, 8.64, 27.94], [5.12, 8.68, 28.02], [0.9, 0.84, 27.08], [4.86, 0.63, 38.97], [8.14, 0.63, 38.96], [-1.8, 8.53, 38.07], [0.97, 9.83, 37.26], [6.5, 1.95, 37.26], [3.74, 0.63, 36.26], [2.35, 8.53, 35.39], [-0.41, 8.53, 35.39], [6.5, 0.63, 34.47], [3.74, 1.94, 33.54], [-1.8, 9.84, 33.54], [0.97, 8.53, 32.61], [5.13, 0.62, 31.68], [7.86, 0.64, 31.7], [-1.79, 8.5, 30.78], [0.93, 9.88, 29.83], [6.5, 1.97, 29.82], [3.77, 0.6, 28.97], [2.37, 8.62, 28.06], [-0.52, 8.5, 28.0], [6.55, 0.71, 27.02], [-0.67, 5.9, 38.97], [2.6, 5.9, 38.96], [9.27, 3.26, 38.07], [0.97, 4.57, 37.26], [0.96, 7.22, 37.26], [-1.8, 5.89, 36.26], [2.35, 3.26, 35.39], [-0.41, 3.26, 35.39], [0.97, 5.9, 34.47], [-1.8, 7.21, 33.54], [-1.8, 4.58, 33.54], [0.97, 3.26, 32.61], [-0.4, 5.89, 31.67], [2.34, 5.9, 31.67], [9.27, 3.26, 30.81], [0.99, 4.61, 29.8], [0.94, 7.21, 29.76], [-1.79, 5.84, 28.97], [2.44, 3.28, 28.0], [-0.5, 3.3, 28.07], [1.32, 5.82, 26.68], [4.86, 5.9, 38.97], [-2.93, 5.9, 38.96], [3.73, 3.26, 38.07], [6.5, 4.57, 37.26], [6.5, 7.22, 37.26], [3.74, 5.89, 36.26], [7.89, 3.26, 35.39], [5.12, 3.26, 35.39], [6.5, 5.9, 34.47], [3.74, 7.21, 33.54], [3.73, 4.58, 33.54], [6.5, 3.26, 32.61], [5.11, 5.89, 31.68], [7.88, 5.89, 31.68], [3.76, 3.26, 30.75], [6.5, 4.62, 29.82], [6.51, 7.26, 29.86], [3.73, 5.98, 29.0], [7.95, 3.31, 27.99], [5.13, 3.28, 27.86], [6.36, 6.08, 27.12]], "relaxed_positions_A": [[7.41, 0.26, 7.11], [8.14, 3.62, 7.39], [7.43, 1.81, 8.21], [5.14, 5.65, 8.64], [5.78, 2.41, 9.26], [7.09, 4.41, 9.27], [-0.29, 1.65, 9.13], [5.67, 8.95, 8.99], [8.92, 1.78, 9.9], [5.96, 7.12, 9.76], [8.62, 3.55, 10.9], [2.42, 0.29, 10.7], [-3.23, 6.52, 10.21], [11.05, 0.0, 10.88], [2.9, 7.03, 11.1], [8.65, 0.18, 11.09], [2.54, 3.62, 11.01], [4.83, 7.13, 11.67], [2.09, 1.85, 11.91], [5.47, 8.81, 12.61], [0.33, 5.54, 12.66], [0.23, 1.64, 12.68], [2.75, 5.27, 12.79], [5.33, 1.66, 12.91], [5.2, 5.48, 12.76], [0.22, 8.88, 12.94], [3.46, 1.86, 13.65], [0.7, 7.12, 13.85], [3.02, 3.61, 14.56], [7.96, 0.27, 14.58], [2.56, 6.91, 14.6], [5.54, 0.01, 14.7], [-2.56, 6.91, 14.8], [3.11, 0.27, 14.83], [8.05, 3.61, 14.84], [-0.7, 7.12, 15.55], [7.61, 1.86, 15.76], [-0.25, 8.88, 16.47], [5.88, 5.54, 16.49], [5.75, 1.64, 16.51], [-2.77, 5.27, 16.61], [-0.21, 1.64, 16.71], [-0.34, 5.54, 16.73], [5.79, 8.88, 16.75], [9.0, 1.86, 17.46], [6.23, 7.12, 17.67], [8.56, 3.61, 18.38], [2.43, 0.27, 18.4], [-2.98, 6.91, 18.42], [0.0, 0.01, 18.52], [2.98, 6.91, 18.62], [8.64, 0.27, 18.64], [2.51, 3.61, 18.66], [4.84, 7.12, 19.37], [2.07, 1.86, 19.58], [5.28, 8.88, 20.29], [0.34, 5.54, 20.3], [0.21, 1.64, 20.33], [2.77, 5.27, 20.43], [5.32, 1.64, 20.53], [5.19, 5.54, 20.55], [0.25, 8.88, 20.57], [3.46, 1.86, 21.28], [0.66, 7.11, 21.49], [3.02, 3.63, 22.18], [7.96, 0.12, 22.13], [2.53, 6.94, 22.23], [0.05, 10.49, 22.32], [-2.56, 6.15, 22.42], [3.15, 0.33, 22.51], [8.73, 3.09, 23.41], [-0.86, 6.93, 23.13], [8.17, 1.17, 23.92], [-0.9, 8.8, 23.86], [6.44, 6.89, 24.79], [6.13, 1.09, 24.52], [8.3, 5.22, 24.76], [0.91, 3.25, 26.19], [-0.27, 5.48, 24.48], [-4.8, 10.41, 24.74], [9.18, 1.66, 26.78], [-4.46, 8.71, 26.07], [6.76, 3.86, 25.98], [-2.1, 6.72, 26.78], [4.07, 10.25, 25.58], [2.92, 5.49, 25.01], [0.74, 8.55, 26.24], [3.73, 5.02, 26.8], [3.66, 8.1, 26.09], [3.76, 1.41, 26.76], [10.37, 0.59, 39.06], [2.57, 0.59, 39.05], [3.71, 8.49, 38.15], [-4.59, 9.79, 37.35], [0.94, 1.91, 37.35], [9.24, 0.59, 36.35], [-3.21, 8.49, 35.48], [5.1, 8.49, 35.48], [0.94, 0.59, 34.56], [9.25, 1.9, 33.63], [3.71, 9.8, 33.63], [6.48, 8.49, 32.69], [10.64, 0.59, 31.78], [2.33, 0.6, 31.79], [3.71, 8.5, 30.86], [-4.57, 9.85, 29.89], [0.95, 1.94, 29.92], [9.25, 0.52, 29.07], [-3.15, 8.59, 28.03], [5.08, 8.62, 27.97], [1.0, 0.84, 27.19], [4.84, 0.59, 39.06], [8.11, 0.59, 39.05], [-1.83, 8.49, 38.15], [0.94, 9.79, 37.35], [6.47, 1.91, 37.35], [3.71, 0.59, 36.35], [2.32, 8.49, 35.48], [-0.44, 8.49, 35.48], [6.48, 0.59, 34.56], [3.71, 1.9, 33.63], [-1.83, 9.8, 33.63], [0.94, 8.49, 32.69], [5.11, 0.6, 31.79], [7.85, 0.59, 31.78], [-1.84, 8.46, 30.88], [0.92, 9.81, 29.88], [6.49, 1.92, 29.87], [3.75, 0.55, 29.1], [2.38, 8.53, 28.0], [-0.57, 8.42, 28.14], [6.44, 0.55, 27.14], [-0.7, 5.85, 39.06], [2.57, 5.86, 39.05], [9.24, 3.22, 38.15], [0.94, 4.53, 37.35], [0.94, 7.18, 37.35], [-1.83, 5.85, 36.35], [2.32, 3.22, 35.48], [-0.44, 3.22, 35.48], [0.94, 5.86, 34.56], [-1.82, 7.17, 33.63], [-1.83, 4.54, 33.63], [0.94, 3.22, 32.69], [-0.43, 5.85, 31.78], [2.31, 5.86, 31.77], [9.23, 3.19, 30.88], [0.97, 4.55, 29.88], [0.93, 7.18, 29.87], [-1.82, 5.79, 29.08], [2.49, 3.29, 28.06], [-0.51, 3.28, 28.13], [1.07, 5.78, 26.84], [4.84, 5.85, 39.06], [-2.96, 5.86, 39.05], [3.71, 3.22, 38.15], [6.48, 4.53, 37.35], [6.47, 7.18, 37.35], [3.71, 5.85, 36.35], [7.86, 3.22, 35.48], [5.1, 3.22, 35.48], [6.48, 5.86, 34.56], [3.71, 7.17, 33.63], [3.71, 4.54, 33.63], [6.48, 3.22, 32.69], [5.09, 5.86, 31.78], [7.86, 5.85, 31.78], [3.74, 3.22, 30.83], [6.47, 4.57, 29.9], [6.47, 7.24, 29.93], [3.7, 5.93, 29.13], [7.88, 3.24, 28.02], [5.13, 3.28, 27.87], [6.43, 6.03, 27.22]], "largest_force_eV_per_A": 0.017}, "notes_on_the_results": {"warnings": ["TiP₂S₆'s bare levels, and so the dipole, are those of its partly filled plane, and may be far from a real surface's. So may the line-up, where the crystals hardly bond.", "The joined cell has rearranged, moving an atom of S in TiP₂S₆ by 4.6 Å, and another search could end elsewhere.", "The crystals have begun to react or mix, and the values include that. These atoms have lost at least half of their shortest bonds to their own crystal, and are bonded to the other: 5 S of TiP₂S₆ (from P to Mo), 3 P of TiP₂S₆ (from S to Mo), 1 Ti of TiP₂S₆ (from S to Mo) and 1 S of TiP₂S₆ (from P to Hf).", "Alone, the slab of TiP₂S₆ has rearranged, moving an atom of Ti by 1.5 Å. Its bare levels are that slab's, and the work is measured against it."]}, "run_times": ["structure search with the learned potential PET-MAD and D3 (174 atoms): 720 s on 16 vCPUs (AMD EPYC).", "r²SCAN+rVV10 potentials and edges of a bulk crystal in our DFT code (18 atoms): 48 s on 16 vCPUs (Intel Xeon).", "HSE06 band edges of a bulk crystal in our DFT code (18 atoms): 22 s on 16 vCPUs (AMD EPYC).", "r²SCAN+rVV10 relaxation of a slab in our DFT code, 7 runs (84 to 174 atoms): 59 to 1,475 s each on 16 vCPUs (AMD EPYC, Intel Xeon).", "r²SCAN+rVV10 single point of a slab in our DFT code, 3 runs (174 atoms): 352 to 859 s each on 60 vCPUs (AMD EPYC, Intel Xeon).", "r²SCAN+rVV10 single point of a slab in our DFT code, 4 runs (84 to 90 atoms): 116 to 267 s each on 16 vCPUs (AMD EPYC)."]}